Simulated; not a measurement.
{"material": "Pnma SrY₂O₄(001) on P-4m2 AlInAs₂(112) [zincblende (110)]", "family": "junctions of semiconductors and insulators", "design": {"substrate": "AlInAs2", "film": "SrY2O4", "fit": 1}, "method": "One abrupt interface between two stoichiometric slabs in vacuum, at 0 K, with the film strained to the substrate. Indices are on the axes of each space group's standard setting. Each crystal was relaxed beforehand in r²SCAN+rVV10 in VASP. The learned potential PET-MAD ranked its faces and endings, and with D3 chose the arrangement, and but for magnetic metals and some other magnets set the film's thinning and inner displacements and each slab's far face, which DFT holds as they are. r²SCAN+rVV10 in our DFT code (PAW, 480 eV, dipole correction) relaxed up to 6 Å on each side of the interface, and the same atoms of each slab alone, for up to three pairs of endings. The values are those of the pair with the highest work of separation less the cost of its two cuts, which is the potential's less what the bare slabs gain in DFT. Band edges are those of the unstrained bulk crystals in HSE06, plus any spin–orbit shift from r²SCAN in VASP, lined up by the atoms' potentials in each slab's middle, and followed to the interface along any field there.", "check_against_measurements": {"summary": "The valence offsets were compared with published measurements on 103 pairs, whatever face was measured, and the conduction offsets on 40, many of them derived from measured gaps. They were 0.91 and 0.93 eV off (root mean square). Half of the valence offsets were within 0.38 eV, but 19 missed by over 1 eV, and the worst by 3.9 eV. Sorted afterwards, those with a face that is said to be made neutral by a partly filled plane, or with a warning of a field, did no better than predicting no change, and those with a gap of over 6 eV were about 1.2 eV off. The work and the dipole are unchecked. About a fifth of the library was added after this comparison: most of its magnets, ordered alloys and semimetals, every crystal of over 24 atoms, and those with Pr, Nd or a noble gas.", "properties": {"valence offset": {"bar": "missed, with a mean error in a change of 0.92 eV, against a bar of 0.35 and 1.76 for predicting no change", "least_change_taken_as_resolved": "0.95 eV"}, "conduction offset": {"bar": "missed, with a mean error in a change of 0.70 eV, against a bar of 0.35 and 1.42 for predicting no change", "least_change_taken_as_resolved": "0.95 eV"}}}, "warnings": ["AlInAs₂ is a small ordered cell, which stands for a crystal whose mixed atoms are usually disordered. Its gap and band edges may differ from a random one's by a few tenths of an eV.", "Only those faces of SrY₂O₄ that have small cells were tried, so it may have one of lower energy.", "Nothing tests how far the two crystals would react in time, or whether this interface could be grown. Other faces, endings or oxygen contents can give very different values."], "caution": "Some of these results are doubtful; see the notes after them.", "substrate": {"formula": "AlInAs2", "space_group": "P-4m2", "lattice_lengths_A": [4.14, 4.14, 5.898], "face": "(112)", "cells_in_the_ending": 1, "outer_planes_before_relaxing": "AlInAs₂, AlInAs₂ at 2.2 Å", "on_the_relaxed_bare_face": "each element's outermost atom lies at a depth of 0.0 Å for As, 0.7 Å for In and 0.8 Å for Al", "hse06_gap_eV": 1.4, "r2scan_rvv10_gap_without_spin_orbit_coupling_eV": 1.22, "spin_orbit_coupling_included": true, "bare_ionisation_energy_eV": 5.35, "bare_electron_affinity_eV": 3.95}, "film": {"formula": "SrY2O4", "space_group": "Pnma", "lattice_lengths_A": [10.03, 3.404, 11.889], "face": "(001)", "cells_in_the_ending": 1, "outer_planes_before_relaxing": "O, O at 0.5 Å, Sr at 0.8 Å, Y₂ at 1.3 Å", "on_the_relaxed_bare_face": "each element's outermost atom lies at a depth of 0.0 Å for O, 0.8 Å for Sr and 0.9 Å for Y", "note": "The lattice lengths are the unstrained crystal's, and the bare levels the strained film's.", "hse06_gap_eV": 5.3, "r2scan_rvv10_gap_without_spin_orbit_coupling_eV": 4.25, "spin_orbit_coupling_included": true, "bare_ionisation_energy_eV": 6.77, "bare_electron_affinity_eV": 1.47}, "fit": "3 cells of SrY₂O₄(001) on 2 of AlInAs₂(112), with [110] along [20-1], in 97.3 Å² and 256 atoms; the film is strained by −0.4% and −4.6% in the plane and +1.4% along its normal", "values": {"valence_offset_eV": -3.23, "conduction_offset_eV": 0.68, "work_of_separation_J_per_m2": 0.72, "shortest_distance_across_A": 1.77, "interface_dipole_eV": -1.8, "alignment": "straddling (type I), with the lower conduction edge in AlInAs₂ and the higher valence edge in AlInAs₂"}, "standard_errors": {}, "definitions": {"valence_offset_eV": "The film's valence edge less the substrate's.", "conduction_offset_eV": "The film's conduction edge less the substrate's.", "work_of_separation_J_per_m2": "The energy to part the interface into two relaxed slabs, with the film still strained.", "shortest_distance_across_A": "The shortest distance between an atom of the substrate and one of the film.", "interface_dipole_eV": "How far joining raises the film's levels against the substrate's, from where a common vacuum level puts them."}, "search": ["the learned potential PET-MAD, with D3's dispersion, relaxed 32 placings, and has a work of separation of 0.83 J/m² for this one", "AlInAs₂ ends, before relaxing and in one cell of its face, in AlInAs₂, AlInAs₂ at 2.2 Å", "SrY₂O₄ ends, before relaxing and in one cell of its face, in O, O at 0.5 Å, Sr at 0.8 Å, Y₂ at 1.3 Å", "AlInAs₂'s indices are on its ordered cell's axes, and its (112) is the (110) face of its parent zincblende"], "other_endings": [], "bonding": "shortest distance across 1.77 Å (O–Al, the film's atom first); contacts within 1.17 times their covalent radii and 0.7 Å of both atoms' shortest: O–Al 2.1 per nm² at 1.77–1.83 Å, O–As 1.0 per nm² at 1.89 Å, O–In 1.0 per nm² at 2.17 Å, Sr–As 2.1 per nm² at 2.91–3.17 Å, Y–As 3.1 per nm² at 3.04–3.43 Å, Y–In 1.0 per nm² at 3.17 Å, Sr–In 1.0 per nm² at 3.33 Å", "structure": {"cell_A": [[5.855, 8.311, 0.0], [-5.855, 8.311, 0.0], [0.0, 0.0, 60.48]], "symbols": "As In Al As As In Al As As In Al As As In Al As As In Al As As In Al As As In Al As As In Al As As In Al As As In Al As As In Al As As In Al As As In Al As As In Al As As In Al As As In Al As As In Al As As In Al As As In Al As As In Al As As In Al As As In Al As O O Sr Y Y O O O O Y Y Sr O O O O Sr Y Y O O O O Y Y Sr O O O O Sr Y Y O O O O Y Y Sr O O O O Sr Y Y O O O O Y Y Sr O O O O Sr Y Y O O O O Y Y Sr O O O O Sr Y Y O O O O Y Y Sr O O O O Sr Y Y O O O O Y Y Sr O O O O Sr Y Y O O O O Y Y Sr O O O O Sr Y Y O O O O Y Y Sr O O O O Sr Y Y O O O O Y Y Sr O O O O Sr Y Y O O O O Y Y Sr O O O O Sr Y Y O O O O Y Y Sr O O", "substrate_atoms": 88, "positions_from_the_learned_potential_A": [[-1.55, 10.13, 7.3], [-0.42, 4.05, 8.06], [5.42, 8.14, 8.1], [4.11, 6.2, 7.47], [1.46, 8.08, 9.62], [-2.91, 10.24, 9.58], [2.93, 6.1, 9.63], [1.48, 4.1, 9.82], [-1.48, 14.33, 11.66], [-0.02, 8.2, 11.8], [-0.01, 4.03, 11.79], [-1.5, 10.36, 11.83], [1.46, 3.96, 13.76], [2.93, 6.12, 13.85], [-2.93, 10.28, 13.85], [1.46, 8.29, 13.94], [-1.46, 10.21, 15.84], [-0.0, 12.37, 15.92], [0.0, 8.22, 15.92], [-1.46, 14.54, 16.01], [1.46, 8.14, 17.91], [-2.93, 10.31, 18.0], [2.93, 6.16, 18.0], [1.46, 4.17, 18.09], [-1.46, 14.39, 19.99], [0.0, 8.25, 20.08], [-0.0, 12.4, 20.08], [-1.46, 10.42, 20.17], [1.46, 4.02, 22.07], [2.93, 6.19, 22.16], [-2.93, 10.34, 22.16], [-4.39, 8.35, 22.25], [-1.55, 10.28, 24.21], [0.02, 4.05, 24.27], [-0.05, 8.32, 24.18], [-1.43, 14.58, 24.28], [1.37, 8.16, 26.14], [-2.82, 10.43, 26.57], [2.82, 6.19, 26.13], [1.39, 4.22, 26.53], [4.03, 6.03, 28.17], [-0.03, 16.2, 28.03], [-0.17, 4.45, 28.5], [-1.14, 10.49, 28.59], [4.31, 10.13, 7.3], [-0.42, 12.36, 8.06], [-0.43, 8.14, 8.1], [-1.75, 6.2, 7.47], [-4.4, 8.08, 9.62], [2.95, 10.24, 9.58], [-2.93, 6.1, 9.63], [1.48, 12.41, 9.82], [-1.48, 6.02, 11.66], [-0.02, 16.51, 11.8], [-0.01, 12.34, 11.79], [4.35, 10.36, 11.83], [1.46, 12.27, 13.76], [-2.93, 6.12, 13.85], [2.93, 10.28, 13.85], [-4.39, 8.29, 13.94], [4.39, 10.21, 15.84], [-0.0, 4.06, 15.92], [0.0, 16.53, 15.92], [-1.46, 6.23, 16.01], [-4.39, 8.14, 17.91], [2.93, 10.31, 18.0], [-2.93, 6.16, 18.0], [1.46, 12.48, 18.09], [-1.46, 6.08, 19.99], [0.0, 16.56, 20.08], [-0.0, 4.09, 20.08], [-1.46, 2.11, 20.17], [1.46, 12.33, 22.07], [-2.93, 6.19, 22.16], [2.93, 10.34, 22.16], [1.46, 8.35, 22.25], [4.36, 10.23, 24.19], [-0.02, 12.38, 24.2], [0.01, 16.6, 24.22], [-1.39, 6.26, 24.28], [-4.24, 8.22, 26.11], [2.87, 10.29, 26.38], [-2.86, 6.19, 26.23], [1.54, 12.54, 26.28], [-1.9, 6.13, 28.46], [0.09, 8.08, 28.42], [0.07, 12.67, 28.22], [-1.08, 2.05, 28.31], [-1.73, 9.89, 53.18], [1.73, 10.26, 52.77], [-1.52, 5.87, 52.38], [1.55, 12.21, 51.88], [0.02, 9.05, 52.28], [-1.95, 3.5, 51.82], [0.32, 5.11, 50.8], [-0.33, 10.88, 50.63], [1.97, 12.51, 49.74], [0.02, 6.97, 49.41], [-1.66, 3.7, 49.45], [1.54, 10.13, 48.91], [-1.65, 5.78, 48.54], [1.5, 5.94, 48.13], [3.45, 11.48, 47.35], [0.32, 11.34, 46.9], [-0.37, 4.61, 46.57], [0.29, 9.24, 46.04], [1.98, 12.52, 46.08], [0.03, 6.98, 45.67], [-2.27, 5.34, 44.89], [2.46, 10.79, 44.57], [0.17, 9.15, 43.79], [-1.78, 3.61, 43.38], [-0.09, 6.89, 43.43], [0.57, 11.52, 42.89], [-0.12, 4.79, 42.56], [-3.26, 4.65, 42.11], [-1.31, 10.19, 41.32], [1.83, 10.34, 40.87], [-1.38, 5.98, 40.54], [1.86, 12.44, 40.01], [0.17, 9.15, 40.05], [-1.78, 3.61, 39.64], [0.51, 5.25, 38.86], [-0.32, 10.88, 38.54], [1.98, 12.52, 37.76], [0.03, 6.98, 37.35], [-1.67, 3.7, 37.4], [1.58, 10.15, 36.86], [-1.64, 5.8, 36.53], [1.5, 5.94, 36.08], [3.45, 11.49, 35.28], [0.34, 11.32, 34.77], [-0.38, 4.62, 34.58], [0.25, 9.18, 34.0], [2.01, 12.54, 34.01], [0.0, 6.9, 33.63], [-2.25, 5.23, 32.64], [2.5, 10.79, 32.44], [0.22, 9.01, 31.74], [-1.73, 3.58, 31.34], [-0.23, 6.78, 31.42], [0.49, 11.39, 31.16], [0.04, 4.61, 30.32], [0.99, 13.06, 29.67], [0.22, 7.12, 53.18], [3.69, 7.49, 52.77], [0.43, 3.1, 52.38], [3.5, 9.44, 51.88], [1.98, 6.28, 52.28], [0.01, 0.73, 51.82], [-3.58, 10.65, 50.8], [1.63, 8.11, 50.63], [3.92, 9.74, 49.74], [1.97, 4.2, 49.41], [0.29, 0.93, 49.45], [3.5, 7.36, 48.91], [0.3, 3.01, 48.54], [-2.41, 11.48, 48.13], [5.4, 8.71, 47.35], [2.27, 8.57, 46.9], [-4.28, 10.15, 46.57], [2.24, 6.47, 46.04], [3.93, 9.75, 46.08], [1.98, 4.21, 45.67], [-0.32, 2.57, 44.89], [4.41, 8.02, 44.57], [2.12, 6.38, 43.79], [0.17, 0.84, 43.38], [1.86, 4.12, 43.43], [2.52, 8.75, 42.89], [-4.02, 10.33, 42.56], [-1.31, 1.88, 42.11], [0.64, 7.42, 41.32], [3.78, 7.57, 40.87], [0.57, 3.21, 40.54], [3.81, 9.67, 40.01], [2.12, 6.38, 40.05], [0.17, 0.84, 39.64], [-3.39, 10.79, 38.86], [1.64, 8.11, 38.54], [3.93, 9.75, 37.76], [1.98, 4.21, 37.35], [0.28, 0.93, 37.4], [3.53, 7.38, 36.86], [0.31, 3.03, 36.53], [-2.41, 11.48, 36.08], [5.38, 8.74, 35.3], [2.25, 8.56, 34.84], [-4.28, 10.14, 34.55], [2.24, 6.47, 33.99], [3.9, 9.74, 34.04], [1.93, 4.2, 33.69], [-0.39, 2.68, 32.77], [4.34, 8.01, 32.55], [2.08, 6.31, 31.69], [0.19, 0.87, 31.41], [1.85, 4.07, 31.53], [2.49, 8.6, 30.84], [-4.03, 10.38, 30.8], [4.23, 10.06, 30.08], [2.17, 4.35, 53.18], [-0.22, 13.03, 52.77], [-3.48, 8.64, 52.38], [-0.4, 14.98, 51.88], [-1.93, 11.82, 52.28], [-3.9, 6.27, 51.82], [-1.63, 7.88, 50.8], [3.58, 5.34, 50.63], [0.01, 15.28, 49.74], [-1.94, 9.74, 49.41], [-3.61, 6.47, 49.45], [-0.41, 12.9, 48.91], [-3.6, 8.55, 48.54], [-0.45, 8.71, 48.13], [1.5, 14.25, 47.35], [-1.64, 14.11, 46.9], [-2.33, 7.38, 46.57], [-1.67, 12.01, 46.04], [0.03, 15.29, 46.08], [-1.93, 9.75, 45.67], [-4.22, 8.11, 44.89], [0.51, 13.56, 44.57], [-1.78, 11.92, 43.79], [-3.73, 6.38, 43.38], [-2.04, 9.66, 43.43], [-1.38, 14.29, 42.89], [-2.07, 7.56, 42.56], [-5.21, 7.42, 42.11], [2.6, 4.65, 41.32], [-0.12, 13.11, 40.87], [-3.33, 8.75, 40.54], [-0.09, 15.21, 40.01], [-1.78, 11.92, 40.05], [-3.73, 6.38, 39.64], [-1.44, 8.02, 38.86], [3.59, 5.34, 38.54], [0.03, 15.29, 37.76], [-1.92, 9.75, 37.35], [-3.62, 6.47, 37.4], [-0.37, 12.92, 36.86], [-3.59, 8.57, 36.53], [-0.45, 8.71, 36.08], [1.53, 14.25, 35.28], [-1.65, 14.1, 34.85], [-2.39, 7.39, 34.34], [-1.68, 11.99, 34.04], [0.03, 15.29, 34.07], [-1.93, 9.77, 33.61], [-4.39, 8.17, 32.9], [0.59, 13.58, 32.53], [-1.82, 11.99, 31.78], [-3.85, 6.32, 31.0], [-2.11, 9.65, 31.35], [-1.28, 14.27, 31.04], [-2.17, 7.58, 31.27], [0.48, 15.85, 30.09]], "relaxed_positions_A": [[-1.55, 10.13, 7.3], [-0.42, 4.05, 8.06], [5.42, 8.14, 8.1], [4.11, 6.2, 7.47], [1.46, 8.08, 9.62], [-2.91, 10.24, 9.58], [2.93, 6.1, 9.63], [1.48, 4.1, 9.82], [-1.48, 14.33, 11.66], [-0.02, 8.2, 11.8], [-0.01, 4.03, 11.79], [-1.5, 10.36, 11.83], [1.46, 3.96, 13.76], [2.93, 6.12, 13.85], [-2.93, 10.28, 13.85], [1.46, 8.29, 13.94], [-1.46, 10.21, 15.84], [0.0, 12.37, 15.92], [0.0, 8.22, 15.92], [-1.46, 14.54, 16.01], [1.46, 8.14, 17.91], [-2.93, 10.31, 18.0], [2.93, 6.16, 18.0], [1.46, 4.17, 18.09], [-1.46, 14.39, 19.99], [0.0, 8.25, 20.08], [0.0, 12.4, 20.08], [-1.46, 10.42, 20.17], [1.46, 4.02, 22.07], [2.93, 6.19, 22.16], [-2.93, 10.34, 22.16], [-4.39, 8.35, 22.25], [-1.57, 10.28, 24.22], [0.02, 4.06, 24.27], [-0.05, 8.32, 24.18], [-1.43, 14.57, 24.28], [1.37, 8.17, 26.14], [-2.81, 10.44, 26.59], [2.81, 6.2, 26.13], [1.37, 4.21, 26.55], [4.02, 6.02, 28.18], [-0.06, 16.19, 28.03], [-0.2, 4.48, 28.52], [-1.1, 10.47, 28.57], [4.31, 10.13, 7.3], [-0.42, 12.36, 8.06], [-0.43, 8.14, 8.1], [-1.75, 6.2, 7.47], [-4.4, 8.08, 9.62], [2.95, 10.24, 9.58], [-2.93, 6.1, 9.63], [1.48, 12.41, 9.82], [-1.48, 6.02, 11.66], [-0.02, 16.51, 11.8], [-0.01, 12.34, 11.79], [4.35, 10.36, 11.83], [1.46, 12.27, 13.76], [-2.93, 6.12, 13.85], [2.93, 10.28, 13.85], [-4.39, 8.29, 13.94], [4.39, 10.21, 15.84], [0.0, 4.06, 15.92], [0.0, 16.53, 15.92], [-1.46, 6.23, 16.01], [-4.39, 8.14, 17.91], [2.93, 10.31, 18.0], [-2.93, 6.16, 18.0], [1.46, 12.48, 18.09], [-1.46, 6.08, 19.99], [0.0, 16.56, 20.08], [0.0, 4.09, 20.08], [-1.46, 2.11, 20.17], [1.46, 12.33, 22.07], [-2.93, 6.19, 22.16], [2.93, 10.34, 22.16], [1.46, 8.35, 22.25], [4.37, 10.24, 24.19], [-0.02, 12.37, 24.2], [0.01, 16.59, 24.22], [-1.4, 6.27, 24.29], [-4.24, 8.22, 26.13], [2.88, 10.29, 26.38], [-2.87, 6.19, 26.25], [1.53, 12.53, 26.28], [-1.9, 6.17, 28.47], [0.2, 8.04, 28.5], [0.06, 12.67, 28.21], [-1.04, 2.07, 28.33], [-1.72, 9.89, 53.19], [1.74, 10.26, 52.78], [-1.52, 5.87, 52.39], [1.56, 12.21, 51.89], [0.03, 9.05, 52.29], [-1.94, 3.5, 51.83], [0.33, 5.11, 50.8], [-0.32, 10.88, 50.64], [1.97, 12.51, 49.75], [0.02, 6.97, 49.42], [-1.65, 3.7, 49.46], [1.55, 10.13, 48.92], [-1.64, 5.78, 48.55], [1.5, 5.94, 48.14], [3.46, 11.48, 47.36], [0.32, 11.34, 46.91], [-0.37, 4.61, 46.58], [0.29, 9.24, 46.05], [1.99, 12.52, 46.09], [0.03, 6.98, 45.68], [-2.26, 5.34, 44.9], [2.47, 10.79, 44.58], [0.18, 9.15, 43.8], [-1.78, 3.61, 43.39], [-0.08, 6.89, 43.44], [0.57, 11.52, 42.9], [-0.11, 4.79, 42.57], [-3.25, 4.65, 42.12], [-1.3, 10.19, 41.33], [1.84, 10.33, 40.88], [-1.37, 5.98, 40.55], [1.87, 12.44, 40.02], [0.18, 9.15, 40.06], [-1.78, 3.61, 39.65], [0.52, 5.25, 38.87], [-0.31, 10.88, 38.55], [1.98, 12.52, 37.77], [0.03, 6.98, 37.36], [-1.66, 3.7, 37.41], [1.59, 10.15, 36.87], [-1.63, 5.8, 36.54], [1.5, 5.94, 36.09], [3.45, 11.48, 35.31], [0.35, 11.32, 34.79], [-0.37, 4.63, 34.57], [0.25, 9.18, 34.01], [2.02, 12.54, 34.02], [0.04, 6.91, 33.63], [-2.22, 5.2, 32.7], [2.52, 10.8, 32.46], [0.22, 9.03, 31.77], [-1.71, 3.58, 31.35], [-0.2, 6.8, 31.38], [0.52, 11.39, 31.14], [0.07, 4.61, 30.32], [0.97, 13.08, 29.67], [0.23, 7.12, 53.19], [3.69, 7.49, 52.78], [0.43, 3.1, 52.39], [3.51, 9.44, 51.89], [1.98, 6.28, 52.29], [0.01, 0.73, 51.83], [-3.58, 10.65, 50.8], [1.63, 8.11, 50.64], [3.92, 9.74, 49.75], [1.97, 4.2, 49.42], [0.3, 0.93, 49.46], [3.5, 7.36, 48.92], [0.31, 3.01, 48.55], [-2.4, 11.48, 48.14], [5.41, 8.71, 47.36], [2.27, 8.57, 46.91], [-4.27, 10.15, 46.58], [2.24, 6.47, 46.05], [3.94, 9.75, 46.09], [1.98, 4.21, 45.68], [-0.31, 2.57, 44.9], [4.42, 8.02, 44.58], [2.13, 6.38, 43.8], [0.18, 0.84, 43.39], [1.87, 4.12, 43.44], [2.53, 8.75, 42.9], [-4.02, 10.33, 42.57], [-1.3, 1.88, 42.12], [0.65, 7.42, 41.33], [3.79, 7.56, 40.88], [0.58, 3.21, 40.55], [3.82, 9.67, 40.02], [2.13, 6.38, 40.06], [0.18, 0.84, 39.65], [-3.38, 10.79, 38.87], [1.64, 8.11, 38.55], [3.94, 9.75, 37.77], [1.98, 4.21, 37.36], [0.29, 0.93, 37.41], [3.54, 7.38, 36.87], [0.32, 3.03, 36.54], [-2.4, 11.48, 36.09], [5.37, 8.73, 35.33], [2.26, 8.57, 34.87], [-4.27, 10.15, 34.54], [2.25, 6.47, 33.98], [3.91, 9.74, 34.05], [1.96, 4.2, 33.68], [-0.38, 2.67, 32.8], [4.35, 8.0, 32.58], [2.11, 6.31, 31.72], [0.2, 0.88, 31.42], [1.88, 4.07, 31.5], [2.5, 8.59, 30.85], [-4.01, 10.37, 30.85], [4.24, 10.06, 30.11], [2.18, 4.34, 53.19], [-0.21, 13.03, 52.78], [-3.47, 8.64, 52.39], [-0.39, 14.98, 51.89], [-1.92, 11.82, 52.29], [-3.89, 6.27, 51.83], [-1.63, 7.88, 50.8], [3.58, 5.34, 50.64], [0.02, 15.28, 49.75], [-1.93, 9.74, 49.42], [-3.61, 6.47, 49.46], [-0.4, 12.9, 48.92], [-3.59, 8.55, 48.55], [-0.45, 8.71, 48.14], [1.51, 14.25, 47.36], [-1.63, 14.11, 46.91], [-2.32, 7.38, 46.58], [-1.66, 12.01, 46.05], [0.03, 15.29, 46.09], [-1.92, 9.75, 45.68], [-4.21, 8.11, 44.9], [0.52, 13.56, 44.58], [-1.78, 11.92, 43.8], [-3.73, 6.38, 43.39], [-2.04, 9.66, 43.44], [-1.38, 14.29, 42.9], [-2.07, 7.56, 42.57], [-5.2, 7.42, 42.12], [2.6, 4.65, 41.33], [-0.11, 13.1, 40.88], [-3.33, 8.75, 40.55], [-0.08, 15.21, 40.02], [-1.78, 11.92, 40.06], [-3.73, 6.38, 39.65], [-1.43, 8.02, 38.87], [3.59, 5.34, 38.55], [0.03, 15.29, 37.77], [-1.92, 9.75, 37.36], [-3.61, 6.47, 37.41], [-0.37, 12.92, 36.87], [-3.58, 8.57, 36.54], [-0.45, 8.71, 36.09], [1.53, 14.24, 35.3], [-1.64, 14.09, 34.88], [-2.39, 7.38, 34.27], [-1.66, 11.99, 34.04], [0.04, 15.29, 34.08], [-1.92, 9.78, 33.62], [-4.4, 8.2, 32.95], [0.63, 13.6, 32.54], [-1.78, 11.99, 31.79], [-3.83, 6.32, 30.97], [-2.08, 9.65, 31.33], [-1.25, 14.27, 31.03], [-2.16, 7.57, 31.41], [0.51, 15.86, 30.1]], "largest_force_eV_per_A": 0.043}, "notes_on_the_results": {"warnings": ["In the slab of SrY₂O₄, the elements' potentials have shifted from the bulk's by amounts that differ by 0.31 eV, and their mean places its edges.", "The joined cell has rearranged, moving an atom of O in SrY₂O₄ by 1.7 Å, and another search could end elsewhere.", "The crystals have begun to react or mix, and the values include that. These atoms have lost at least half of their shortest bonds to their own crystal, and are bonded to the other: 1 O of SrY₂O₄ (from Y to Al)."]}, "run_times": ["structure search with the learned potential PET-MAD and D3 (256 atoms): 562 s on 16 vCPUs (AMD EPYC).", "r²SCAN+rVV10 potentials and edges of a bulk crystal in our DFT code, 2 runs (4 to 28 atoms): 4 to 9 s each on 16 vCPUs (AMD EPYC).", "HSE06 band edges of a bulk crystal in our DFT code (4 atoms): 7 s on 16 vCPUs (AMD EPYC).", "HSE06 band edges of a bulk crystal in our DFT code (28 atoms): 7 s on 60 vCPUs (AMD EPYC).", "r²SCAN+rVV10 relaxation of a slab in our DFT code, 3 runs (88 to 256 atoms): 155 to 2,681 s each on 16 vCPUs (Intel Xeon).", "r²SCAN+rVV10 single point of a slab in our DFT code, 3 runs (88 to 256 atoms): 59 to 565 s each on 16 vCPUs (Intel Xeon)."]}